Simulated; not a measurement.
{"material": "Pmc2₁ ScAlN₂(100) [wurtzite (11-20)] on P-3m1 SrMg₂Sb₂(10-11)", "family": "junctions of semiconductors and insulators", "design": {"substrate": "SrMg2Sb2", "film": "ScAlN2", "fit": 1}, "method": "One abrupt interface between two stoichiometric slabs in vacuum, at 0 K, with the film strained to the substrate. Indices are on the axes of each space group's standard setting. Each crystal was relaxed beforehand in r²SCAN+rVV10 in VASP. The learned potential PET-MAD ranked its faces and endings, and with D3 chose the arrangement, and but for magnetic metals and some other magnets set the film's thinning and inner displacements and each slab's far face, which DFT holds as they are. r²SCAN+rVV10 in our DFT code (PAW, 480 eV, dipole correction) relaxed up to 6 Å on each side of the interface, and the same atoms of each slab alone, for up to three pairs of endings. The values are those of the pair with the highest work of separation less the cost of its two cuts, which is the potential's less what the bare slabs gain in DFT. Band edges are those of the unstrained bulk crystals in HSE06, plus any spin–orbit shift from r²SCAN in VASP, lined up by the atoms' potentials in each slab's middle, and followed to the interface along any field there.", "check_against_measurements": {"summary": "The valence offsets were compared with published measurements on 103 pairs, whatever face was measured, and the conduction offsets on 40, many of them derived from measured gaps. They were 0.91 and 0.93 eV off (root mean square). Half of the valence offsets were within 0.38 eV, but 19 missed by over 1 eV, and the worst by 3.9 eV. Sorted afterwards, those with a face that is said to be made neutral by a partly filled plane, or with a warning of a field, did no better than predicting no change, and those with a gap of over 6 eV were about 1.2 eV off. The work and the dipole are unchecked. About a fifth of the library was added after this comparison: most of its magnets, ordered alloys and semimetals, every crystal of over 24 atoms, and those with Pr, Nd or a noble gas.", "properties": {"valence offset": {"bar": "missed, with a mean error in a change of 0.92 eV, against a bar of 0.35 and 1.76 for predicting no change", "least_change_taken_as_resolved": "0.95 eV"}, "conduction offset": {"bar": "missed, with a mean error in a change of 0.70 eV, against a bar of 0.35 and 1.42 for predicting no change", "least_change_taken_as_resolved": "0.95 eV"}}}, "warnings": ["Under this face, ScAlN₂'s ordered cell has planes with unlike shares of Sc and Al, where a random alloy's are alike. So its bare levels and the values belong to this ordering and ending, and needn't be the alloy's.", "ScAlN₂ is a small ordered cell, which stands for a crystal whose mixed atoms are usually disordered. Its gap and band edges may differ from a random one's by a few tenths of an eV.", "Nothing tests how far the two crystals would react in time, or whether this interface could be grown. Other faces, endings or oxygen contents can give very different values."], "caution": "Some of these results are doubtful; see the notes after them.", "substrate": {"formula": "SrMg2Sb2", "space_group": "P-3m1", "lattice_lengths_A": [4.714, 4.714, 7.824], "face": "(10-11)", "cells_in_the_ending": 1, "outer_planes_before_relaxing": "Mg, SrSb at 0.9 Å, Sb at 1.3 Å, Mg at 2.1 Å", "on_the_relaxed_bare_face": "each element's outermost atom lies at a depth of 0.0 Å for Mg, 0.3 Å for Sb and 0.7 Å for Sr", "hse06_gap_eV": 1.29, "r2scan_rvv10_gap_without_spin_orbit_coupling_eV": 1.3, "spin_orbit_coupling_included": true, "bare_ionisation_energy_eV": 3.9, "bare_electron_affinity_eV": 2.6}, "film": {"formula": "ScAlN2", "space_group": "Pmc2_1", "lattice_lengths_A": [3.322, 5.916, 4.934], "face": "(100)", "cells_in_the_ending": 1, "outer_planes_before_relaxing": "Sc₂N₂, Al₂N₂ at 1.7 Å", "on_the_relaxed_bare_face": "each element's outermost atom lies at a depth of 0.0 Å for Sc, 0.1 Å for N and 1.7 Å for Al", "note": "The lattice lengths are the unstrained crystal's, and the bare levels the strained film's.", "hse06_gap_eV": 4.21, "r2scan_rvv10_gap_without_spin_orbit_coupling_eV": 3.37, "spin_orbit_coupling_included": false, "bare_ionisation_energy_eV": 4.02, "bare_electron_affinity_eV": -0.19}, "fit": "3 cells of ScAlN₂(100) on 2 of SrMg₂Sb₂(10-11), with [001] along [1-210], in 83.2 Å² and 214 atoms; the film is strained by −0.5% and −4.5% in the plane and +2.7% along its normal", "values": {"valence_offset_eV": -0.84, "conduction_offset_eV": 2.08, "work_of_separation_J_per_m2": 1.03, "shortest_distance_across_A": 2.06, "interface_dipole_eV": -0.72, "alignment": "straddling (type I), with the lower conduction edge in SrMg₂Sb₂ and the higher valence edge in SrMg₂Sb₂"}, "standard_errors": {"work_of_separation_J_per_m2": 0.01, "valence_offset_eV": 0.67, "conduction_offset_eV": 0.67, "interface_dipole_eV": 0.74, "shortest_distance_across_A": 0.03}, "definitions": {"valence_offset_eV": "The film's valence edge less the substrate's.", "conduction_offset_eV": "The film's conduction edge less the substrate's.", "work_of_separation_J_per_m2": "The energy to part the interface into two relaxed slabs, with the film still strained.", "shortest_distance_across_A": "The shortest distance between an atom of the substrate and one of the film.", "interface_dipole_eV": "How far joining raises the film's levels against the substrate's, from where a common vacuum level puts them.", "standard_errors": "Rough allowances for tied endings, a field in a slab, charge in r²SCAN's bands or a semimetal's gap on the k-mesh. They aren't statistical, and leave out the method's own error."}, "search": ["the learned potential PET-MAD, with D3's dispersion, relaxed 32 placings of 2 pairs of endings, and has a work of separation of 1.04 J/m² for this one", "SrMg₂Sb₂ ends, before relaxing and in one cell of its face, in Mg, SrSb at 0.9 Å, Sb at 1.3 Å, Mg at 2.1 Å", "ScAlN₂ ends, before relaxing and in one cell of its face, in Sc₂N₂, Al₂N₂ at 1.7 Å", "ScAlN₂'s indices are on its ordered cell's axes, and its (100) is the (11-20) face of its parent wurtzite"], "other_endings": ["in the same DFT with ScAlN₂ ending in Al₂N₂, Sc₂N₂ at 1.7 Å, which ranks 0.03 J/m² behind: valence offset −2.18 eV, conduction offset +0.73 eV, dipole +0.76 eV and work of separation 1.00 J/m², with a bare ionisation energy of 6.84 eV for ScAlN₂ and N–Mg nearest across (its joined cell's furthest atom, of Al, moved 0.54 Å)", "another pair of endings ties with the first, in this ranking or in the potential's alone, so its values could have come first"], "bonding": "shortest distance across 2.06 Å (N–Mg, the film's atom first); contacts within 1.17 times their covalent radii and 0.7 Å of both atoms' shortest: N–Mg 2.4 per nm² at 2.06 Å, Sc–Sb 4.8 per nm² at 3.15–3.38 Å, Sc–Sr 3.6 per nm² at 3.36–3.94 Å", "structure": {"cell_A": [[4.714, 0.0, 0.0], [0.0, 17.65, 0.0], [0.0, 0.0, 57.6]], "symbols": "Mg Sb Sr Sb Mg Mg Sb Sr Sb Mg Mg Sb Sr Sb Mg Mg Sb Sr Sb Mg Mg Sb Sr Sb Mg Mg Sb Sr Sb Mg Mg Sb Sr Sb Mg Mg Sb Sr Sb Mg Mg Sb Sr Sb Mg Mg Sb Sr Sb Mg Mg Sb Sr Sb Mg Mg Sb Sr Sb Mg Mg Sb Sr Sb Mg Mg Sb Sr Sb Mg Al Al N N Sc Sc N N Al Al N N Sc Sc N N Al Al N N Sc Sc N N Al Al N N Sc Sc N N Al Al N N Sc Sc N N Al Al N N Sc Sc N N Al Al N N Sc Sc N N Al Al N N Sc Sc N N Al Al N N Sc Sc N N Al Al N N Sc Sc N N Al Al N N Sc Sc N N Al Al N N Sc Sc N N Al Al N N Sc Sc N N Al Al N N Sc Sc N N Al Al N N Sc Sc N N Al Al N N Sc Sc N N Al Al N N Sc Sc N N Al Al N N Sc Sc N N", "substrate_atoms": 70, "positions_from_the_learned_potential_A": [[4.71, 2.51, 6.69], [2.36, 3.94, 7.05], [4.71, 6.35, 7.41], [2.36, 8.71, 7.57], [2.36, 1.26, 8.45], [2.36, 4.35, 9.9], [4.71, 5.8, 10.7], [2.36, 8.23, 10.96], [2.36, 1.8, 11.25], [0.0, 3.22, 12.04], [4.71, 6.26, 13.53], [2.36, 7.68, 14.32], [2.36, 1.27, 14.59], [4.71, 3.69, 14.87], [2.36, 5.11, 15.66], [2.36, 8.15, 17.15], [2.36, 0.75, 17.94], [4.71, 3.16, 18.21], [2.36, 5.58, 18.49], [0.0, 7.0, 19.28], [2.36, 1.21, 20.77], [0.0, 2.63, 21.56], [2.36, 5.05, 21.83], [4.71, 7.46, 22.11], [0.0, 0.06, 22.9], [4.71, 3.1, 24.38], [2.36, 4.52, 25.18], [4.71, 6.92, 25.47], [4.71, 0.51, 25.69], [2.36, 1.96, 26.46], [2.36, 4.9, 27.99], [4.71, 6.33, 28.85], [0.01, 17.43, 28.84], [2.36, 2.26, 29.29], [0.01, 3.84, 30.07], [2.36, 11.34, 6.69], [4.71, 12.77, 7.05], [2.36, 15.18, 7.41], [4.71, 17.54, 7.57], [0.0, 10.08, 8.45], [0.0, 13.17, 9.9], [2.36, 14.63, 10.7], [4.71, 17.05, 10.96], [4.71, 10.62, 11.25], [2.36, 12.05, 12.04], [2.36, 15.08, 13.53], [0.0, 16.51, 14.32], [4.71, 10.1, 14.59], [2.36, 12.51, 14.87], [0.0, 13.94, 15.66], [4.71, 16.97, 17.15], [0.0, 9.57, 17.94], [2.36, 11.99, 18.21], [4.71, 14.4, 18.49], [2.36, 15.82, 19.28], [4.71, 10.03, 20.77], [2.36, 11.46, 21.56], [4.71, 13.87, 21.83], [2.36, 16.29, 22.11], [2.36, 8.89, 22.9], [2.36, 11.92, 24.38], [0.0, 13.35, 25.18], [2.36, 15.72, 25.45], [2.35, 9.36, 25.75], [4.71, 10.81, 26.59], [0.0, 13.7, 28.02], [2.36, 15.16, 28.81], [2.36, 8.58, 28.97], [0.01, 11.14, 29.52], [2.37, 12.64, 30.16], [0.33, 4.75, 50.61], [2.69, 6.26, 50.61], [2.1, 4.6, 50.91], [4.45, 6.42, 50.91], [2.5, 3.57, 49.21], [0.14, 7.44, 49.21], [4.66, 3.67, 49.13], [2.3, 7.34, 49.13], [0.26, 4.57, 47.44], [2.62, 6.44, 47.44], [2.16, 4.65, 47.49], [4.51, 6.36, 47.49], [2.5, 3.6, 45.77], [0.15, 7.41, 45.77], [4.68, 3.65, 45.77], [2.33, 7.36, 45.77], [0.27, 4.56, 44.07], [2.62, 6.45, 44.07], [2.16, 4.65, 44.07], [4.51, 6.36, 44.07], [2.5, 3.6, 42.36], [0.15, 7.41, 42.36], [4.68, 3.65, 42.36], [2.33, 7.36, 42.36], [0.27, 4.56, 40.66], [2.62, 6.45, 40.66], [2.16, 4.65, 40.66], [4.51, 6.36, 40.66], [2.5, 3.6, 38.95], [0.15, 7.41, 38.95], [4.68, 3.65, 38.95], [2.33, 7.36, 38.95], [0.27, 4.56, 37.24], [2.62, 6.45, 37.25], [2.16, 4.65, 37.25], [4.51, 6.36, 37.24], [2.48, 3.62, 35.51], [0.13, 7.4, 35.5], [4.68, 3.68, 35.52], [2.33, 7.35, 35.54], [0.24, 4.59, 33.81], [2.6, 6.52, 33.77], [2.15, 4.7, 33.79], [4.5, 6.38, 33.75], [2.43, 3.59, 32.13], [0.1, 7.42, 32.02], [4.68, 3.64, 32.13], [2.3, 7.48, 32.13], [0.33, 16.52, 50.61], [2.69, 0.38, 50.61], [2.1, 16.37, 50.91], [4.45, 0.53, 50.91], [2.5, 15.34, 49.21], [0.14, 1.56, 49.21], [4.66, 15.44, 49.13], [2.3, 1.46, 49.13], [0.26, 16.34, 47.44], [2.62, 0.56, 47.44], [2.16, 16.42, 47.49], [4.51, 0.48, 47.49], [2.5, 15.37, 45.77], [0.15, 1.53, 45.77], [4.68, 15.42, 45.77], [2.33, 1.48, 45.77], [0.27, 16.33, 44.07], [2.62, 0.57, 44.07], [2.16, 16.42, 44.07], [4.51, 0.48, 44.07], [2.5, 15.37, 42.36], [0.15, 1.53, 42.36], [4.68, 15.42, 42.36], [2.33, 1.48, 42.36], [0.27, 16.33, 40.66], [2.62, 0.57, 40.66], [2.16, 16.42, 40.66], [4.51, 0.48, 40.66], [2.5, 15.37, 38.95], [0.15, 1.53, 38.95], [4.68, 15.42, 38.95], [2.33, 1.48, 38.95], [0.27, 16.33, 37.24], [2.62, 0.57, 37.25], [2.16, 16.42, 37.25], [4.51, 0.48, 37.24], [2.49, 15.37, 35.53], [0.14, 1.54, 35.56], [4.68, 15.42, 35.57], [2.32, 1.48, 35.61], [0.24, 16.28, 33.84], [2.6, 0.56, 33.94], [2.14, 16.4, 33.78], [4.49, 0.45, 33.86], [2.47, 15.36, 32.03], [0.15, 1.55, 32.22], [4.62, 15.31, 32.25], [2.22, 1.65, 32.49], [0.33, 10.64, 50.61], [2.69, 12.14, 50.61], [2.1, 10.48, 50.91], [4.45, 12.3, 50.91], [2.5, 9.46, 49.21], [0.14, 13.32, 49.21], [4.66, 9.55, 49.13], [2.3, 13.23, 49.13], [0.26, 10.45, 47.44], [2.62, 12.33, 47.44], [2.16, 10.53, 47.49], [4.51, 12.25, 47.49], [2.5, 9.48, 45.77], [0.15, 13.3, 45.77], [4.68, 9.54, 45.77], [2.33, 13.24, 45.77], [0.27, 10.45, 44.07], [2.62, 12.33, 44.07], [2.16, 10.54, 44.07], [4.51, 12.24, 44.07], [2.5, 9.48, 42.36], [0.15, 13.3, 42.36], [4.68, 9.54, 42.36], [2.33, 13.24, 42.36], [0.27, 10.45, 40.66], [2.62, 12.33, 40.66], [2.16, 10.54, 40.66], [4.51, 12.24, 40.66], [2.5, 9.48, 38.95], [0.15, 13.3, 38.95], [4.68, 9.54, 38.95], [2.33, 13.24, 38.95], [0.27, 10.45, 37.24], [2.62, 12.33, 37.25], [2.16, 10.54, 37.25], [4.51, 12.24, 37.24], [2.49, 9.46, 35.56], [0.13, 13.3, 35.54], [4.68, 9.53, 35.59], [2.32, 13.25, 35.55], [0.24, 10.41, 33.89], [2.6, 12.35, 33.85], [2.14, 10.56, 33.87], [4.51, 12.25, 33.81], [2.49, 9.51, 32.19], [0.07, 13.28, 32.11], [4.63, 9.4, 32.36], [2.32, 13.25, 32.15]], "relaxed_positions_A": [[4.71, 2.51, 6.69], [2.36, 3.94, 7.05], [4.71, 6.35, 7.41], [2.36, 8.71, 7.57], [2.36, 1.26, 8.45], [2.36, 4.35, 9.9], [4.71, 5.8, 10.7], [2.36, 8.23, 10.96], [2.36, 1.8, 11.25], [0.0, 3.22, 12.04], [4.71, 6.26, 13.53], [2.36, 7.68, 14.32], [2.36, 1.27, 14.59], [4.71, 3.69, 14.87], [2.36, 5.11, 15.66], [2.36, 8.15, 17.15], [2.36, 0.75, 17.94], [4.71, 3.16, 18.21], [2.36, 5.58, 18.49], [0.0, 7.0, 19.28], [2.36, 1.21, 20.77], [0.0, 2.63, 21.56], [2.36, 5.05, 21.83], [4.71, 7.46, 22.11], [0.0, 0.06, 22.9], [4.71, 3.1, 24.38], [2.36, 4.52, 25.18], [4.71, 6.92, 25.47], [4.71, 0.51, 25.68], [2.35, 1.95, 26.46], [2.36, 4.92, 27.99], [4.71, 6.33, 28.85], [-0.0, 17.47, 28.87], [2.35, 2.29, 29.27], [0.01, 3.83, 30.1], [2.36, 11.34, 6.69], [4.71, 12.77, 7.05], [2.36, 15.18, 7.41], [4.71, 17.54, 7.57], [0.0, 10.08, 8.45], [0.0, 13.17, 9.9], [2.36, 14.63, 10.7], [4.71, 17.05, 10.96], [4.71, 10.62, 11.25], [2.36, 12.05, 12.04], [2.36, 15.08, 13.53], [0.0, 16.51, 14.32], [4.71, 10.1, 14.59], [2.36, 12.51, 14.87], [0.0, 13.94, 15.66], [4.71, 16.97, 17.15], [0.0, 9.57, 17.94], [2.36, 11.99, 18.21], [4.71, 14.4, 18.49], [2.36, 15.82, 19.28], [4.71, 10.03, 20.77], [2.36, 11.46, 21.56], [4.71, 13.87, 21.83], [2.36, 16.29, 22.11], [2.36, 8.89, 22.9], [2.36, 11.92, 24.38], [0.0, 13.35, 25.18], [2.36, 15.72, 25.46], [2.36, 9.36, 25.76], [4.71, 10.81, 26.59], [-0.0, 13.73, 28.02], [2.35, 15.18, 28.83], [2.36, 8.58, 29.01], [0.01, 11.16, 29.49], [2.38, 12.62, 30.19], [0.33, 4.76, 50.62], [2.69, 6.27, 50.62], [2.1, 4.61, 50.92], [4.45, 6.42, 50.92], [2.5, 3.58, 49.22], [0.14, 7.45, 49.22], [4.66, 3.68, 49.15], [2.3, 7.35, 49.15], [0.26, 4.58, 47.46], [2.62, 6.45, 47.46], [2.15, 4.66, 47.5], [4.51, 6.37, 47.5], [2.5, 3.61, 45.78], [0.14, 7.42, 45.78], [4.68, 3.66, 45.78], [2.32, 7.37, 45.78], [0.26, 4.57, 44.08], [2.62, 6.46, 44.08], [2.15, 4.66, 44.08], [4.51, 6.37, 44.08], [2.5, 3.61, 42.37], [0.14, 7.42, 42.37], [4.68, 3.66, 42.37], [2.32, 7.37, 42.37], [0.26, 4.57, 40.67], [2.62, 6.46, 40.67], [2.15, 4.66, 40.67], [4.51, 6.37, 40.67], [2.5, 3.61, 38.96], [0.14, 7.42, 38.96], [4.68, 3.66, 38.96], [2.32, 7.37, 38.96], [0.26, 4.57, 37.26], [2.62, 6.46, 37.26], [2.15, 4.66, 37.26], [4.51, 6.37, 37.26], [2.49, 3.63, 35.52], [0.14, 7.4, 35.51], [4.67, 3.68, 35.53], [2.32, 7.35, 35.54], [0.25, 4.59, 33.82], [2.6, 6.52, 33.78], [2.14, 4.7, 33.79], [4.5, 6.38, 33.76], [2.44, 3.57, 32.15], [0.11, 7.43, 32.04], [4.67, 3.62, 32.15], [2.29, 7.5, 32.14], [0.33, 16.53, 50.62], [2.69, 0.39, 50.62], [2.1, 16.37, 50.92], [4.45, 0.54, 50.92], [2.5, 15.35, 49.22], [0.14, 1.56, 49.22], [4.66, 15.45, 49.15], [2.3, 1.47, 49.15], [0.26, 16.34, 47.46], [2.62, 0.57, 47.46], [2.15, 16.42, 47.5], [4.51, 0.49, 47.5], [2.5, 15.37, 45.78], [0.14, 1.54, 45.78], [4.68, 15.43, 45.78], [2.32, 1.48, 45.78], [0.26, 16.34, 44.08], [2.62, 0.57, 44.08], [2.15, 16.43, 44.08], [4.51, 0.48, 44.08], [2.5, 15.37, 42.37], [0.14, 1.54, 42.37], [4.68, 15.43, 42.37], [2.32, 1.48, 42.37], [0.26, 16.34, 40.67], [2.62, 0.57, 40.67], [2.15, 16.43, 40.67], [4.51, 0.48, 40.67], [2.5, 15.37, 38.96], [0.14, 1.54, 38.96], [4.68, 15.43, 38.96], [2.32, 1.48, 38.96], [0.26, 16.34, 37.26], [2.62, 0.57, 37.26], [2.15, 16.43, 37.26], [4.51, 0.48, 37.26], [2.5, 15.38, 35.55], [0.15, 1.55, 35.57], [4.67, 15.42, 35.58], [2.31, 1.49, 35.63], [0.24, 16.28, 33.87], [2.6, 0.56, 33.97], [2.14, 16.4, 33.8], [4.49, 0.44, 33.88], [2.48, 15.36, 32.07], [0.17, 1.53, 32.25], [4.61, 15.3, 32.28], [2.22, 1.64, 32.52], [0.33, 10.65, 50.62], [2.69, 12.15, 50.62], [2.1, 10.49, 50.92], [4.45, 12.31, 50.92], [2.5, 9.46, 49.22], [0.14, 13.33, 49.22], [4.66, 9.56, 49.15], [2.3, 13.23, 49.15], [0.26, 10.46, 47.46], [2.62, 12.33, 47.46], [2.15, 10.54, 47.5], [4.51, 12.25, 47.5], [2.5, 9.49, 45.78], [0.14, 13.3, 45.78], [4.68, 9.54, 45.78], [2.32, 13.25, 45.78], [0.26, 10.45, 44.08], [2.62, 12.34, 44.08], [2.15, 10.54, 44.08], [4.51, 12.25, 44.08], [2.5, 9.49, 42.37], [0.14, 13.3, 42.37], [4.68, 9.54, 42.37], [2.32, 13.25, 42.37], [0.26, 10.45, 40.67], [2.62, 12.34, 40.67], [2.15, 10.54, 40.67], [4.51, 12.25, 40.67], [2.5, 9.49, 38.96], [0.14, 13.3, 38.96], [4.68, 9.54, 38.96], [2.32, 13.25, 38.96], [0.26, 10.45, 37.26], [2.62, 12.34, 37.26], [2.15, 10.54, 37.26], [4.51, 12.25, 37.26], [2.5, 9.47, 35.58], [0.14, 13.31, 35.55], [4.67, 9.53, 35.61], [2.32, 13.26, 35.56], [0.24, 10.42, 33.92], [2.61, 12.36, 33.87], [2.13, 10.57, 33.9], [4.5, 12.25, 33.82], [2.52, 9.53, 32.23], [0.08, 13.28, 32.13], [4.61, 9.39, 32.4], [2.32, 13.25, 32.16]], "largest_force_eV_per_A": 0.034}, "notes_on_the_results": {"warnings": ["In the slab of ScAlN₂, the elements' potentials have shifted from the bulk's by amounts that differ by 0.29 eV, and their mean places its edges.", "Alone, the slab of ScAlN₂ has states deep in its gap, as a face that isn't fully reconstructed does. Its bare levels, the dipole and the work may therefore be far from a real surface's, and so may the line-up where the crystals hardly bond."]}, "run_times": ["structure search with the learned potential PET-MAD and D3 (214 atoms): 386 s on 16 vCPUs (AMD EPYC).", "r²SCAN+rVV10 potentials and edges of a bulk crystal in our DFT code, 2 runs (5 to 8 atoms): 4 to 6 s each on 16 vCPUs (AMD EPYC).", "HSE06 band edges of a bulk crystal in our DFT code, 2 runs (5 to 8 atoms): 5 to 12 s each on 16 vCPUs (AMD EPYC).", "r²SCAN+rVV10 relaxation of a slab in our DFT code, 5 runs (70 to 214 atoms): 43 to 3,108 s each on 16 vCPUs (AMD EPYC, Intel Xeon).", "r²SCAN+rVV10 single point of a slab in our DFT code, 5 runs (70 to 214 atoms): 58 to 597 s each on 16 vCPUs (AMD EPYC)."]}